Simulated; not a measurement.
{"series": "Core-level shifts of the host's atoms around a guest on a site of Y next to Zr on a site of Y in bixbyite Y₂O₃", "what_changes": "the guest and the charge, and with them at times the shape or the kind of site", "about": "These values are gathered from the members' own records, and the series may have further members that aren't given here. A pair of members is compared in the methods that have both. The methods disagree on it if two put it in opposite orders, each by more than any stated margin, and it's otherwise too close to tell if one is within that margin. Signs are counted likewise. A percentage is null where the mean size is within the margin. Agreement between methods doesn't show that they're right.", "quantities": [{"quantity": "the O 1s shift of any O that is bonded to H, or else of the defect's own O, or else of the one whose bonds it changes most, or if our count of bonds finds none, of the one within 5.5 Å that has the largest initial-state shift, against its own site in the perfect crystal (or, if it's on none, the mean of the sites), in eV", "methods_and_checks": ["Each is a ΔSCF shift in VASP, with a whole core hole, on r²SCAN's structure in a cell of 160 sites, and is positive for a higher binding energy. A small v is a vacancy. This method missed its lab check: r²SCAN's shifts of hosts' atoms were a mean 56% off those measured for the same bonds at surfaces, at interfaces and in films, mostly too large at charged defects and too small at neutral ones, and its shifts of guests were 89% off. That of Si–H in silicon had the wrong sign, and no metal's line was checked."], "members": [{"member": "Al_Y–Zr_Y(+1)", "note": "The O is on or near a site of its own, 2.1 Å from the nearest part of the defect, and has 1 Zr at 2.05 Å and 2 Y at 2.22 to 2.26 Å. The site of Y that holds Zr is of kind 1 of 2, which has 6 O at 2.28 Å in the perfect crystal. The site of Y that holds Al is of kind 2 of 2, which has 6 O at 2.25 to 2.33 Å in the perfect crystal.", "r²SCAN": 0.07, "HSE06": 0.06, "PBEsol": 0.06}, {"member": "Al_Y–Zr_Y(-1)", "note": "The O is on or near a site of its own, 1.9 Å from the nearest part of the defect, and has 1 Al at 1.86 Å, 1 Zr at 2.23 Å and 2 Y at 2.34 to 2.45 Å. The empty site of Y is of kind 2 of 2, which has 6 O at 2.25 to 2.33 Å in the perfect crystal. The site of Y that holds Zr is of kind 2 of 2, which has 6 O at 2.25 to 2.33 Å in the perfect crystal. Another O's initial-state shift in r²SCAN is the other way, -0.98 eV against this one's +0.20.", "r²SCAN": 0.12, "HSE06": 0.11, "PBEsol": 0.11}, {"member": "Ca_Y–Zr_Y(0)", "note": "The O is on or near a site of its own, 2.1 Å from the nearest part of the defect, and has 1 Zr at 2.06 Å, 2 Y at 2.28 to 2.37 Å and 1 Ca at 2.46 Å. The site of Y that holds Ca is of kind 1 of 2, which has 6 O at 2.28 Å in the perfect crystal. The site of Y that holds Zr is of kind 2 of 2, which has 6 O at 2.25 to 2.33 Å in the perfect crystal. Another O's initial-state shift in r²SCAN is the other way, -0.34 eV against this one's +0.23.", "r²SCAN": 0.16, "HSE06": 0.17, "PBEsol": 0.14}, {"member": "Ge_Y–Zr_Y(-2)", "note": "The O is on or near a site of its own, 2.0 Å from the nearest part of the defect, and has 1 Zr at 1.97 Å and 2 Y at 2.21 to 2.32 Å. The site of Y that holds Ge is of kind 2 of 2, which has 6 O at 2.25 to 2.33 Å in the perfect crystal. The site of Y that holds Zr is of kind 1 of 2, which has 6 O at 2.28 Å in the perfect crystal.", "r²SCAN": -0.95, "HSE06": -0.96, "PBEsol": -0.87}, {"member": "Ge_Y–Zr_Y(0)", "note": "The O is on or near a site of its own, 2.1 Å from the nearest part of the defect, and has 1 Zr at 2.10 Å and 2 Y at 2.20 to 2.21 Å. The site of Y that holds Ge is of kind 1 of 2, which has 6 O at 2.28 Å in the perfect crystal. The site of Y that holds Zr is of kind 2 of 2, which has 6 O at 2.25 to 2.33 Å in the perfect crystal. Another O's initial-state shift in r²SCAN is the other way, +0.48 eV against this one's -0.18.", "r²SCAN": -0.36, "HSE06": -0.37, "PBEsol": -0.32}, {"member": "Hf_Y–Zr_Y(0)", "note": "The O is on or near a site of its own, 2.0 Å from the nearest part of the defect, and has 1 Hf at 2.02 Å and 2 Y at 2.24 to 2.31 Å. The site of Y that holds Hf is of kind 2 of 2, which has 6 O at 2.25 to 2.33 Å in the perfect crystal. The site of Y that holds Zr is of kind 2 of 2, which has 6 O at 2.25 to 2.33 Å in the perfect crystal. Another O's initial-state shift in r²SCAN is the other way, +0.37 eV against this one's -0.01.", "r²SCAN": -0.17, "HSE06": -0.17, "PBEsol": -0.18}, {"member": "Si_Y–Zr_Y(-2)", "note": "The O is on or near a site of its own, 2.0 Å from the nearest part of the defect, and has 1 Zr at 1.95 Å and 2 Y at 2.19 to 2.35 Å. The empty site of Y is of kind 2 of 2, which has 6 O at 2.25 to 2.33 Å in the perfect crystal. The site of Y that holds Zr is of kind 1 of 2, which has 6 O at 2.28 Å in the perfect crystal.", "r²SCAN": -1.12, "HSE06": -1.15, "PBEsol": -1.04}, {"member": "Si_Y–Zr_Y(0)", "note": "The O is on or near a site of its own, 2.1 Å from the nearest part of the defect, and has 1 Zr at 2.06 Å and 2 Y at 2.18 to 2.20 Å. The empty site of Y is of kind 2 of 2, which has 6 O at 2.25 to 2.33 Å in the perfect crystal. The site of Y that holds Zr is of kind 2 of 2, which has 6 O at 2.25 to 2.33 Å in the perfect crystal. Another O's initial-state shift in r²SCAN is the other way, +0.78 eV against this one's -0.30.", "r²SCAN": -0.34, "HSE06": -0.36, "PBEsol": -0.35}, {"member": "Zr_Y–Zr_Y(0)", "note": "The O is on or near a site of its own, 2.2 Å from the nearest part of the defect, and has 2 Zr at 2.15 Å and 2 Y at 2.26 to 2.33 Å. The site of Y that holds Zr is of kind 2 of 2, which has 6 O at 2.25 to 2.33 Å in the perfect crystal. The site of Y that holds Zr is of kind 2 of 2, which has 6 O at 2.25 to 2.33 Å in the perfect crystal. Another O's initial-state shift in r²SCAN is the other way, -0.35 eV against this one's +0.52.", "r²SCAN": 0.37, "HSE06": 0.39, "PBEsol": 0.42}], "agreement": {"margin": 0.1, "all methods": {"on_each_member's_sign": {"agree": 8, "disagree": 0, "too_close_to_tell": 1}, "on_each_pair's_order": {"agree": 32, "disagree": 0, "too_close_to_tell": 4}}, "HSE06 against r²SCAN": {"on_each_member's_sign": {"agree": 8, "disagree": 0, "too_close_to_tell": 1}, "on_each_pair's_order": {"agree": 32, "disagree": 0, "too_close_to_tell": 4}, "mean_difference": -0.00667, "mean_absolute_difference_as_percent_of_the_mean_size": 3.3, "mean_absolute_difference_in_changes_between_members_as_percent_of_their_mean_size": 2.9}, "PBEsol against r²SCAN": {"on_each_member's_sign": {"agree": 8, "disagree": 0, "too_close_to_tell": 1}, "on_each_pair's_order": {"agree": 32, "disagree": 0, "too_close_to_tell": 4}, "mean_difference": 0.0211, "mean_absolute_difference_as_percent_of_the_mean_size": 8.5, "mean_absolute_difference_in_changes_between_members_as_percent_of_their_mean_size": 7.9}}}]}